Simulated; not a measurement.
{"material": "P-3m1 Ho₂O₂Se(01-11) on F-43m BN(110)", "family": "junctions of semiconductors and insulators", "design": {"substrate": "BN F-43m", "film": "Ho2O2Se", "fit": 1}, "method": "One abrupt interface between two stoichiometric slabs in vacuum, at 0 K, with the film strained to the substrate. Indices are on the axes of each space group's standard setting. Each crystal was relaxed beforehand in r²SCAN+rVV10 in VASP. The learned potential PET-MAD ranked its faces and endings, and with D3 chose the arrangement, and but for magnetic metals and some other magnets set the film's thinning and inner displacements and each slab's far face, which DFT holds as they are. r²SCAN+rVV10 in our DFT code (PAW, 480 eV, dipole correction) relaxed up to 6 Å on each side of the interface, and the same atoms of each slab alone, for up to three pairs of endings. The values are those of the pair with the highest work of separation less the cost of its two cuts, which is the potential's less what the bare slabs gain in DFT. Band edges are those of the unstrained bulk crystals in HSE06, plus any spin–orbit shift from r²SCAN in VASP, lined up by the atoms' potentials in each slab's middle, and followed to the interface along any field there.", "check_against_measurements": {"summary": "The valence offsets were compared with published measurements on 103 pairs, whatever face was measured, and the conduction offsets on 40, many of them derived from measured gaps. They were 0.91 and 0.93 eV off (root mean square). Half of the valence offsets were within 0.38 eV, but 19 missed by over 1 eV, and the worst by 3.9 eV. Sorted afterwards, those with a face that is said to be made neutral by a partly filled plane, or with a warning of a field, did no better than predicting no change, and those with a gap of over 6 eV were about 1.2 eV off. The work and the dipole are unchecked. About a fifth of the library was added after this comparison: most of its magnets, ordered alloys and semimetals, every crystal of over 24 atoms, and those with Pr, Nd or a noble gas.", "properties": {"valence offset": {"bar": "missed, with a mean error in a change of 0.92 eV, against a bar of 0.35 and 1.76 for predicting no change", "least_change_taken_as_resolved": "0.95 eV"}, "conduction offset": {"bar": "missed, with a mean error in a change of 0.70 eV, against a bar of 0.35 and 1.42 for predicting no change", "least_change_taken_as_resolved": "0.95 eV"}}}, "known_limit": "Where our DFT code holds a lanthanide's 4f shell in the core, it uses pslibrary's PAW files with an added f projector. That projector was set by agreement with VASP, so a repeat in VASP isn't wholly independent. Our DFT code often warns that a k-mesh, which is shifted off Γ, lacks the crystal's symmetry. For 107 bulk crystals with that warning, the HSE06 gaps were within 0.1 eV of VASP's. Its effect on the slabs is untested.", "warnings": ["The 4f electrons of Ho are held in the core, as for a trivalent atom, by pslibrary's PAW files with an added f projector that was set by agreement with VASP.", "Nothing tests how far the two crystals would react in time, or whether this interface could be grown. Other faces, endings or oxygen contents can give very different values."], "substrate": {"formula": "BN", "space_group": "F-43m", "lattice_lengths_A": [3.611, 3.611, 3.611], "face": "(110)", "cells_in_the_ending": 1, "outer_planes_before_relaxing": "BN, BN at 1.3 Å, BN at 2.6 Å", "on_the_relaxed_bare_face": "each element's outermost atom lies at a depth of 0.0 Å for N and 0.2 Å for B", "hse06_gap_eV": 5.79, "r2scan_rvv10_gap_without_spin_orbit_coupling_eV": 4.96, "spin_orbit_coupling_included": false, "bare_ionisation_energy_eV": 7.95, "bare_electron_affinity_eV": 2.16}, "film": {"formula": "Ho2O2Se", "space_group": "P-3m1", "lattice_lengths_A": [3.79, 3.79, 6.744], "face": "(01-11)", "cells_in_the_ending": 1, "outer_planes_before_relaxing": "O, Ho₂Se at 0.9 Å, O at 1.7 Å, O at 3.0 Å", "on_the_relaxed_bare_face": "each element's outermost atom lies at a depth of 0.0 Å for O, 0.5 Å for Se and 0.6 Å for Ho", "note": "The lattice lengths are the unstrained crystal's, and the bare levels the strained film's.", "hse06_gap_eV": 2.96, "r2scan_rvv10_gap_without_spin_orbit_coupling_eV": 2.48, "spin_orbit_coupling_included": true, "bare_ionisation_energy_eV": 5.38, "bare_electron_affinity_eV": 2.42}, "fit": "2 cells of Ho₂O₂Se(01-11) on 6 of BN(110), with [2-1-10] along [001], in 55.3 Å² and 202 atoms; the film is strained by +2.1% and −4.7% in the plane and +1.5% along its normal", "values": {"valence_offset_eV": 1.53, "conduction_offset_eV": -1.3, "work_of_separation_J_per_m2": 0.94, "shortest_distance_across_A": 1.48, "interface_dipole_eV": -1.04, "alignment": "straddling (type I), with the lower conduction edge in Ho₂O₂Se and the higher valence edge in Ho₂O₂Se"}, "standard_errors": {}, "definitions": {"valence_offset_eV": "The film's valence edge less the substrate's.", "conduction_offset_eV": "The film's conduction edge less the substrate's.", "work_of_separation_J_per_m2": "The energy to part the interface into two relaxed slabs, with the film still strained.", "shortest_distance_across_A": "The shortest distance between an atom of the substrate and one of the film.", "interface_dipole_eV": "How far joining raises the film's levels against the substrate's, from where a common vacuum level puts them."}, "search": ["the learned potential PET-MAD, with D3's dispersion, relaxed 32 placings, and has a work of separation of 1.00 J/m² for this one", "BN ends, before relaxing and in one cell of its face, in BN, BN at 1.3 Å, BN at 2.6 Å", "Ho₂O₂Se ends, before relaxing and in one cell of its face, in O, Ho₂Se at 0.9 Å, O at 1.7 Å, O at 3.0 Å", "the potential has no spin, and was given Y in place of Ho"], "other_endings": [], "bonding": "shortest distance across 1.48 Å (O–B, the film's atom first); contacts within 1.17 times their covalent radii and 0.7 Å of both atoms' shortest: O–B 3.6 per nm² at 1.48–1.52 Å, Ho–N 7.2 per nm² at 2.38–2.77 Å, Ho–B 5.4 per nm² at 2.96–3.19 Å", "structure": {"cell_A": [[0.0, 3.611, 0.0], [-15.318, 0.0, 0.0], [0.0, 0.0, 48.0]], "symbols": "B N B N B N B N B N B N B N B N B N B N B N B N B N B N B N B N B N B N B N B N B N B N B N B N B N B N B N B N B N B N B N B N B N B N B N B N B N B N B N B N B N B N B N B N B N B N B N B N B N B N B N B N B N B N B N B N B N B N B N B N B N B N B N B N B N B N O Ho Se Ho O O Ho Se Ho O O Ho Se Ho O O Ho Se Ho O O Ho Se Ho O O Ho Se Ho O O Ho Se Ho O O Ho Se Ho O O Ho Se Ho O O Ho Se Ho O O Ho Se Ho O O Ho Se Ho O O Ho Se Ho O O Ho Se Ho O", "substrate_atoms": 132, "positions_from_the_learned_potential_A": [[-12.77, 3.42, 7.17], [-11.49, 2.76, 6.95], [-11.49, 1.8, 8.17], [-12.77, 0.92, 8.19], [-12.76, 3.61, 9.51], [-11.49, 2.71, 9.5], [-11.49, 1.81, 10.76], [-12.77, 0.9, 10.76], [-12.77, 3.61, 12.04], [-11.49, 2.71, 12.04], [-11.49, 1.81, 13.32], [-12.77, 0.9, 13.32], [-12.77, 0.0, 14.59], [-11.49, 2.71, 14.59], [-11.49, 1.81, 15.87], [-12.77, 0.9, 15.87], [-12.77, 0.01, 17.11], [-11.49, 2.71, 17.12], [-11.48, 1.81, 18.42], [-12.77, 0.96, 18.43], [-12.75, 3.47, 19.43], [-11.48, 2.79, 19.61], [-10.21, 3.42, 7.17], [-8.94, 2.76, 6.95], [-8.94, 1.8, 8.17], [-10.21, 0.92, 8.19], [-10.21, 3.61, 9.51], [-8.94, 2.71, 9.5], [-8.94, 1.81, 10.76], [-10.21, 0.9, 10.76], [-10.21, 3.61, 12.04], [-8.94, 2.71, 12.04], [-8.94, 1.81, 13.32], [-10.21, 0.9, 13.32], [-10.21, 0.0, 14.59], [-8.94, 2.71, 14.59], [-8.94, 1.81, 15.87], [-10.21, 0.9, 15.87], [-10.21, 3.6, 17.1], [-8.93, 2.7, 17.15], [-8.92, 1.78, 18.46], [-10.21, 0.92, 18.41], [-10.22, 3.42, 19.39], [-8.99, 2.71, 19.71], [-7.66, 3.42, 7.17], [-6.38, 2.76, 6.95], [-6.38, 1.8, 8.17], [-7.66, 0.92, 8.19], [-7.66, 3.61, 9.51], [-6.38, 2.71, 9.5], [-6.38, 1.81, 10.76], [-7.66, 0.9, 10.76], [-7.66, 3.61, 12.04], [-6.38, 2.71, 12.04], [-6.38, 1.81, 13.32], [-7.66, 0.9, 13.32], [-7.66, 0.0, 14.59], [-6.38, 2.71, 14.59], [-6.38, 1.81, 15.87], [-7.66, 0.9, 15.87], [-7.66, 3.6, 17.17], [-6.38, 2.69, 17.15], [-6.39, 1.76, 18.45], [-7.66, 0.89, 18.49], [-7.65, 3.47, 19.79], [-6.34, 2.66, 19.68], [-5.11, 3.42, 7.17], [-3.83, 2.76, 6.95], [-3.83, 1.8, 8.17], [-5.11, 0.92, 8.19], [-5.11, 3.61, 9.51], [-3.83, 2.71, 9.5], [-3.83, 1.81, 10.76], [-5.11, 0.9, 10.76], [-5.11, 3.61, 12.04], [-3.83, 2.71, 12.04], [-3.83, 1.81, 13.32], [-5.11, 0.9, 13.32], [-5.11, 0.0, 14.59], [-3.83, 2.71, 14.59], [-3.83, 1.81, 15.87], [-5.11, 0.9, 15.87], [-5.11, 3.59, 17.11], [-3.83, 2.69, 17.12], [-3.83, 1.77, 18.4], [-5.1, 0.87, 18.43], [-5.09, 3.36, 19.45], [-3.81, 2.7, 19.61], [-2.55, 3.42, 7.17], [-1.28, 2.76, 6.95], [-1.28, 1.8, 8.17], [-2.55, 0.92, 8.19], [-2.55, 3.61, 9.51], [-1.28, 2.71, 9.5], [-1.28, 1.81, 10.76], [-2.55, 0.9, 10.76], [-2.55, 3.61, 12.04], [-1.28, 2.71, 12.04], [-1.28, 1.81, 13.32], [-2.55, 0.9, 13.32], [-2.55, 0.0, 14.59], [-1.28, 2.71, 14.59], [-1.28, 1.81, 15.87], [-2.55, 0.9, 15.87], [-2.55, 3.6, 17.11], [-1.28, 2.72, 17.16], [-1.27, 1.84, 18.46], [-2.55, 0.92, 18.42], [-2.57, 3.41, 19.41], [-1.32, 2.79, 19.75], [-0.0, 3.42, 7.17], [-14.04, 2.76, 6.95], [-14.04, 1.8, 8.17], [-0.0, 0.92, 8.19], [-15.32, 3.61, 9.51], [-14.04, 2.71, 9.5], [-14.04, 1.81, 10.76], [-15.32, 0.9, 10.76], [0.0, 3.61, 12.04], [-14.04, 2.71, 12.04], [-14.04, 1.81, 13.32], [-15.32, 0.9, 13.32], [-15.32, 0.0, 14.59], [-14.04, 2.71, 14.59], [-14.04, 1.81, 15.87], [0.0, 0.9, 15.87], [-15.32, 0.03, 17.16], [-14.05, 2.73, 17.15], [-14.06, 1.86, 18.47], [-0.01, 0.97, 18.46], [-15.32, 0.08, 19.76], [-14.02, 2.83, 19.69], [-7.37, 3.35, 41.05], [-8.42, 1.54, 40.39], [-10.82, 3.35, 40.51], [-5.41, 3.35, 40.04], [-6.4, 1.54, 39.25], [-8.94, 1.54, 38.19], [-9.98, 3.35, 37.41], [-4.59, 3.35, 37.23], [-6.89, 1.55, 37.09], [-7.94, 3.35, 36.34], [-10.41, 3.34, 35.13], [-11.45, 1.52, 34.35], [-6.07, 1.54, 34.23], [-8.36, 3.37, 34.11], [-9.39, 1.55, 33.33], [-11.88, 1.53, 32.14], [-5.25, 1.52, 31.35], [-7.54, 3.35, 31.24], [-9.82, 1.56, 31.12], [-10.86, 3.36, 30.33], [-5.69, 1.53, 29.14], [-6.72, 3.33, 28.36], [-9.01, 1.54, 28.24], [-11.29, 3.37, 28.12], [-4.67, 3.36, 27.34], [-7.16, 3.43, 26.15], [-8.19, 1.62, 25.35], [-10.47, 3.35, 25.18], [-5.1, 3.46, 25.12], [-6.16, 1.67, 24.32], [-8.61, 1.73, 23.09], [-9.62, 3.45, 22.26], [-11.99, 1.25, 22.23], [-6.51, 1.95, 22.09], [-7.62, 0.31, 21.2], [-15.03, 1.54, 41.05], [-0.76, 3.35, 40.39], [-3.16, 1.54, 40.51], [-13.07, 1.54, 40.04], [-14.06, 3.35, 39.25], [-1.28, 3.35, 38.19], [-2.32, 1.54, 37.41], [-12.25, 1.54, 37.23], [-14.55, 3.35, 37.09], [-0.28, 1.55, 36.34], [-2.75, 1.53, 35.13], [-3.79, 3.33, 34.35], [-13.73, 3.35, 34.23], [-0.7, 1.56, 34.11], [-1.73, 3.36, 33.33], [-4.22, 3.34, 32.14], [-12.91, 3.33, 31.35], [-15.2, 1.54, 31.24], [-2.16, 3.37, 31.12], [-3.2, 1.55, 30.33], [-13.35, 3.34, 29.14], [-14.38, 1.52, 28.36], [-1.35, 3.35, 28.24], [-3.63, 1.56, 28.12], [-12.32, 1.55, 27.34], [-14.83, 1.45, 26.14], [-0.55, 3.26, 25.32], [-2.8, 1.54, 25.18], [-12.77, 1.44, 25.11], [-13.82, 3.22, 24.31], [-0.95, 3.1, 23.02], [-1.94, 1.45, 22.06], [-4.32, 0.05, 22.32], [-14.18, 2.89, 22.09], [-15.28, 0.87, 21.04]], "relaxed_positions_A": [[-12.77, 3.42, 7.17], [-11.49, 2.76, 6.95], [-11.49, 1.8, 8.17], [-12.77, 0.92, 8.19], [-12.76, 3.61, 9.51], [-11.49, 2.71, 9.5], [-11.49, 1.81, 10.76], [-12.77, 0.9, 10.76], [-12.77, 3.61, 12.04], [-11.49, 2.71, 12.04], [-11.49, 1.81, 13.32], [-12.77, 0.9, 13.32], [-12.77, 0.0, 14.59], [-11.49, 2.71, 14.59], [-11.49, 1.81, 15.87], [-12.77, 0.9, 15.87], [-12.77, 0.0, 17.12], [-11.49, 2.71, 17.12], [-11.49, 1.8, 18.43], [-12.77, 0.96, 18.43], [-12.74, 3.48, 19.45], [-11.48, 2.77, 19.62], [-10.21, 3.42, 7.17], [-8.94, 2.76, 6.95], [-8.94, 1.8, 8.17], [-10.21, 0.92, 8.19], [-10.21, 3.61, 9.51], [-8.94, 2.71, 9.5], [-8.94, 1.81, 10.76], [-10.21, 0.9, 10.76], [-10.21, 3.61, 12.04], [-8.94, 2.71, 12.04], [-8.94, 1.81, 13.32], [-10.21, 0.9, 13.32], [-10.21, 0.0, 14.59], [-8.94, 2.71, 14.59], [-8.94, 1.81, 15.87], [-10.21, 0.9, 15.87], [-10.2, 3.6, 17.11], [-8.93, 2.7, 17.16], [-8.93, 1.77, 18.48], [-10.21, 0.91, 18.41], [-10.22, 3.42, 19.4], [-9.0, 2.7, 19.73], [-7.66, 3.42, 7.17], [-6.38, 2.76, 6.95], [-6.38, 1.8, 8.17], [-7.66, 0.92, 8.19], [-7.66, 3.61, 9.51], [-6.38, 2.71, 9.5], [-6.38, 1.81, 10.76], [-7.66, 0.9, 10.76], [-7.66, 3.61, 12.04], [-6.38, 2.71, 12.04], [-6.38, 1.81, 13.32], [-7.66, 0.9, 13.32], [-7.66, 0.0, 14.59], [-6.38, 2.71, 14.59], [-6.38, 1.81, 15.87], [-7.66, 0.9, 15.87], [-7.66, 3.6, 17.18], [-6.38, 2.69, 17.15], [-6.39, 1.75, 18.46], [-7.66, 0.88, 18.5], [-7.65, 3.46, 19.8], [-6.34, 2.65, 19.69], [-5.11, 3.42, 7.17], [-3.83, 2.76, 6.95], [-3.83, 1.8, 8.17], [-5.11, 0.92, 8.19], [-5.11, 3.61, 9.51], [-3.83, 2.71, 9.5], [-3.83, 1.81, 10.76], [-5.11, 0.9, 10.76], [-5.11, 3.61, 12.04], [-3.83, 2.71, 12.04], [-3.83, 1.81, 13.32], [-5.11, 0.9, 13.32], [-5.11, 0.0, 14.59], [-3.83, 2.71, 14.59], [-3.83, 1.81, 15.87], [-5.11, 0.9, 15.87], [-5.11, 3.58, 17.12], [-3.83, 2.69, 17.12], [-3.83, 1.75, 18.41], [-5.1, 0.86, 18.43], [-5.08, 3.37, 19.48], [-3.8, 2.69, 19.61], [-2.55, 3.42, 7.17], [-1.28, 2.76, 6.95], [-1.28, 1.8, 8.17], [-2.55, 0.92, 8.19], [-2.55, 3.61, 9.51], [-1.28, 2.71, 9.5], [-1.28, 1.81, 10.76], [-2.55, 0.9, 10.76], [-2.55, 3.61, 12.04], [-1.28, 2.71, 12.04], [-1.28, 1.81, 13.32], [-2.55, 0.9, 13.32], [-2.55, 0.0, 14.59], [-1.28, 2.71, 14.59], [-1.28, 1.81, 15.87], [-2.55, 0.9, 15.87], [-2.55, 3.6, 17.12], [-1.27, 2.72, 17.16], [-1.27, 1.83, 18.48], [-2.55, 0.91, 18.42], [-2.57, 3.41, 19.42], [-1.32, 2.8, 19.78], [-0.0, 3.42, 7.17], [-14.04, 2.76, 6.95], [-14.04, 1.8, 8.17], [-0.0, 0.92, 8.19], [-15.32, 3.61, 9.51], [-14.04, 2.71, 9.5], [-14.04, 1.81, 10.76], [-15.32, 0.9, 10.76], [0.0, 3.61, 12.04], [-14.04, 2.71, 12.04], [-14.04, 1.81, 13.32], [-15.32, 0.9, 13.32], [-15.32, 0.0, 14.59], [-14.04, 2.71, 14.59], [-14.04, 1.81, 15.87], [0.0, 0.9, 15.87], [-15.32, 0.03, 17.17], [-14.05, 2.73, 17.16], [-14.05, 1.85, 18.48], [-0.01, 0.97, 18.47], [-15.31, 0.08, 19.77], [-14.01, 2.83, 19.7], [-7.36, 3.33, 40.96], [-8.4, 1.52, 40.3], [-10.8, 3.33, 40.41], [-5.39, 3.33, 39.95], [-6.38, 1.52, 39.16], [-8.92, 1.52, 38.1], [-9.96, 3.32, 37.31], [-4.58, 3.33, 37.13], [-6.88, 1.52, 36.99], [-7.93, 3.33, 36.24], [-10.4, 3.32, 35.04], [-11.43, 1.5, 34.25], [-6.06, 1.52, 34.14], [-8.34, 3.35, 34.02], [-9.38, 1.53, 33.23], [-11.86, 1.51, 32.04], [-5.24, 1.5, 31.26], [-7.52, 3.33, 31.14], [-9.81, 1.54, 31.02], [-10.84, 3.34, 30.24], [-5.67, 1.51, 29.05], [-6.71, 3.31, 28.27], [-8.99, 1.52, 28.15], [-11.27, 3.35, 28.03], [-4.65, 3.34, 27.25], [-7.15, 3.41, 26.09], [-8.18, 1.61, 25.31], [-10.46, 3.33, 25.13], [-5.11, 3.44, 25.05], [-6.16, 1.66, 24.3], [-8.6, 1.72, 23.08], [-9.61, 3.44, 22.29], [-12.0, 1.2, 22.2], [-6.53, 1.93, 22.07], [-7.62, 0.28, 21.22], [-15.02, 1.52, 40.96], [-0.74, 3.33, 40.3], [-3.14, 1.52, 40.41], [-13.05, 1.52, 39.95], [-14.04, 3.33, 39.16], [-1.26, 3.33, 38.1], [-2.3, 1.52, 37.31], [-12.24, 1.52, 37.13], [-14.54, 3.33, 36.99], [-0.27, 1.52, 36.24], [-2.74, 1.51, 35.04], [-3.77, 3.31, 34.25], [-13.72, 3.33, 34.14], [-0.68, 1.54, 34.02], [-1.72, 3.34, 33.23], [-4.21, 3.32, 32.04], [-12.9, 3.31, 31.26], [-15.18, 1.52, 31.14], [-2.15, 3.35, 31.02], [-3.18, 1.53, 30.24], [-13.33, 3.32, 29.05], [-14.36, 1.5, 28.27], [-1.33, 3.33, 28.15], [-3.61, 1.54, 28.03], [-12.31, 1.53, 27.25], [-14.82, 1.43, 26.07], [-0.54, 3.23, 25.28], [-2.8, 1.52, 25.11], [-12.78, 1.41, 25.04], [-13.82, 3.19, 24.28], [-0.94, 3.07, 23.01], [-1.92, 1.4, 22.09], [-4.35, 0.05, 22.26], [-14.19, 2.83, 22.07], [-15.27, 0.86, 21.07]], "largest_force_eV_per_A": 0.184}, "run_times": ["structure search with the learned potential PET-MAD and D3 (202 atoms): 902 s on 16 vCPUs (AMD EPYC).", "r²SCAN+rVV10 potentials and edges of a bulk crystal in our DFT code, 2 runs (2 to 5 atoms): 5 s each on 16 vCPUs (AMD EPYC).", "HSE06 band edges of a bulk crystal in our DFT code (2 atoms): 6 s on 16 vCPUs (AMD EPYC).", "HSE06 band edges of a bulk crystal in our DFT code (5 atoms): 34 s on 16 vCPUs (AMD EPYC).", "r²SCAN+rVV10 relaxation of a slab in our DFT code, 3 runs (70 to 202 atoms): 195 to 1,383 s each on 16 vCPUs (AMD EPYC, Intel Xeon).", "r²SCAN+rVV10 single point of a slab in our DFT code, 3 runs (70 to 202 atoms): 56 to 267 s each on 16 vCPUs (AMD EPYC, Intel Xeon)."]}